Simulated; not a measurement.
{"formula": "K2RaTa2O7", "space_group": "I4/mmm", "property": "Bader charges", "method": {"name": "r²SCAN, with Bader's analysis of the density", "program": "our DFT code", "known_error": "In our tests on over 100 crystals, our DFT code's and VASP's mean charges of an element differed by 0.01 e in the median, and by about 0.3 e at most, in perchlorates, where our DFT code's match a calculation with all the electrons."}, "notes": ["Sites are numbered by element in the order of the structure's list, and are given only where an element's atoms differ by 0.05 e or more.", "A Bader charge is not an oxidation state: in a salt it's usually smaller, and in an alloy it also counts how the atoms share the space.", "Our own script averages the atoms' charges, and gives any maximum of the density on a bond between two like atoms of a non-metal or metalloid to those atoms.", "The values leave out spin–orbit coupling.", "The remaining notes are on the crystal's structure and ground state.", "Nearly all the compounds of Ra from which the hull is built are copies of like elements' compounds, so a missing competing phase is likelier than usual.", "The gap in r²SCAN is typically 20 to 30% too narrow, by our tests.", "With spin–orbit coupling a gap in r²SCAN is usually too narrow, so it needn't be nearer the real one than the gap without."], "structure": {"cell": {"a": 4.031, "c": 22.099}, "sites": [["K", "4e", 0, 0, 0.1932], ["Ra", "2a", 0, 0, 0], ["Ta", "4e", 0, 0, 0.3993], ["O", "2b", 0, 0, 0.5], ["O", "4e", 0, 0, 0.3163], ["O", "8g", 0, 0.5, 0.094]], "relaxed_in": "r²SCAN", "starting_structure": "a guess, made by putting other elements into another crystal's structure, with its cell estimated from like compounds, by learned potentials and a fit to DFT's volumes"}, "values": {"mean_charges_e": {"K": 0.85, "Ra": 1.61, "Ta": 2.96, "O": -1.32}, "charges_of_unlike_sites_e": {"O1": -1.43, "O2": -1.24, "O3": -1.34}, "mean_basin_volumes_Å3": {"K": 19.2, "Ra": 22.6, "Ta": 9.2, "O": 14.3}}, "ground_state": {"method": "r²SCAN", "program": "our DFT code", "energy_above_hull_meV_per_atom": 0, "magnetic_order": "none"}, "run_times": {"this_property": ["Our DFT code, r²SCAN single point with Bader charges (12 atoms, 243 k-points): 21 s on 4 vCPUs (Intel Xeon)."]}}